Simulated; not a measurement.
{"material": "amorphous Al₅₂Si₂₅Y₂₃ oxide", "family": "silicate, aluminate and oxynitride glasses", "design": {"Al": 52, "Mg": 0, "Sr": 0, "La": 0, "Y": 23, "Sc": 0, "Ta": 0, "Ti": 0, "nitrogen": 0}, "nominal_atomic_percent": {"Al": 19.81, "Si": 9.52, "Y": 8.76, "O": 61.91}, "method": "One small cell of this glass, which a learned potential quenched from the melt. r²SCAN in the DFT code relaxed the atoms without spin, in a cell whose volume the potential had set, and HSE06 was run on the result. A gap lies between a cell's highest filled and lowest empty levels at Γ, so tail and defect states count. The formation energy is from the elements' crystals and O₂ and N₂ molecules, with no correction. The quench is many orders of magnitude faster than any real melt's, and the glass has no hydrogen or pores, so a deposited film may be denser or lighter. This composition may crystallise or unmix when it is really melted.", "check_against_measurements": "None of these values has been checked against measurements.", "atoms_in_the_cell": {"Al": 15, "O": 49, "Si": 8, "Y": 7}, "shows_crystalline_order": false, "formation_energy_ev_per_atom": -3.238, "r2scan_gap_ev": 4.278, "hse06_gap_ev": 5.37, "relaxation": {"converged": true, "steps": 7, "energy_change_ev": -0.077, "largest_force_left_ev_per_angstrom": 0.035}, "structure_from_the_learned_potential": {"cubic_cell_side_angstrom": 10.084, "positions_angstrom": {"Al": [[8.058, 5.816, 0.649], [5.249, 7.064, 5.464], [4.169, 1.178, 2.067], [6.497, 0.777, 0.191], [1.174, 3.709, 8.886], [6.233, 4.342, 5.711], [5.082, 9.279, 7.753], [0.911, 2.33, 1.923], [8.645, 0.328, 2.446], [8.238, 1.861, 5.308], [7.07, 6.785, 7.784], [3.334, 8.742, 9.985], [0.782, 6.985, 4.181], [0.99, 5.47, 1.203], [8.89, 2.833, 0.273]], "O": [[4.387, 5.11, 1.769], [9.722, 6.279, 0.482], [4.19, 2.745, 3.152], [7.217, 4.841, 4.013], [1.316, 3.087, 3.388], [9.94, 10.009, 8.651], [1.608, 5.946, 5.361], [0.711, 5.033, 7.852], [8.291, 0.501, 4.153], [5.65, 7.696, 7.114], [4.644, 0.203, 6.435], [7.161, 6.725, 9.562], [1.416, 6.006, 2.79], [9.127, 6.8, 4.085], [1.926, 1.023, 5.209], [1.509, 7.467, 7.534], [4.9, 7.728, 2.795], [7.814, 4.095, 0.81], [1.664, 8.678, 0.455], [7.372, 6.544, 2.114], [7.312, 9.89, 1.458], [2.522, 3.41, 5.517], [9.812, 2.646, 5.363], [6.071, 9.606, 9.146], [2.318, 5.451, 0.098], [7.856, 1.592, 9.451], [4.886, 5.395, 4.964], [2.038, 0.968, 1.747], [5.567, 1.931, 1.133], [4.222, 9.766, 1.013], [2.755, 3.134, 8.483], [7.018, 5.359, 6.845], [3.279, 5.508, 7.321], [0.64, 3.664, 0.689], [4.961, 3.477, 6.884], [2.358, 8.68, 2.999], [6.667, 2.664, 5.122], [0.643, 8.491, 5.125], [10.022, 9.371, 2.267], [6.819, 7.474, 4.665], [3.799, 8.058, 5.054], [4.216, 7.203, 0.061], [4.372, 0.208, 3.584], [8.352, 0.935, 6.838], [4.718, 4.698, 9.288], [8.496, 7.761, 7.416], [3.413, 9.169, 8.339], [9.308, 1.829, 1.711], [9.838, 2.582, 8.726]], "Si": [[1.28, 2.499, 4.961], [3.932, 4.134, 7.947], [1.476, 9.464, 1.876], [9.017, 1.169, 8.291], [7.623, 6.373, 3.736], [1.742, 5.946, 6.993], [3.923, 8.725, 3.536], [3.918, 5.613, 0.297]], "Y": [[3.043, 4.771, 3.829], [10.05, 7.878, 8.978], [8.648, 8.749, 5.509], [6.019, 3.768, 2.329], [4.344, 1.897, 5.303], [6.051, 8.105, 1.026], [2.341, 9.268, 6.361]]}}, "structure_relaxed_by_dft": {"cubic_cell_side_angstrom": 10.084, "positions_angstrom": {"Al": [[8.06, 5.824, 0.638], [5.241, 7.053, 5.466], [4.195, 1.174, 2.077], [6.494, 0.77, 0.177], [1.175, 3.7, 8.874], [6.24, 4.325, 5.747], [5.082, 9.264, 7.753], [0.909, 2.343, 1.921], [8.645, 0.336, 2.434], [8.248, 1.877, 5.31], [7.093, 6.776, 7.766], [3.332, 8.748, 9.978], [0.762, 6.975, 4.206], [0.997, 5.494, 1.206], [8.885, 2.84, 0.251]], "O": [[4.386, 5.13, 1.768], [9.723, 6.287, 0.489], [4.198, 2.749, 3.149], [7.204, 4.825, 3.996], [1.325, 3.081, 3.394], [9.911, 10.01, 8.684], [1.593, 5.942, 5.382], [0.698, 5.034, 7.869], [8.298, 0.528, 4.139], [5.663, 7.684, 7.106], [4.637, 0.169, 6.422], [7.197, 6.758, 9.549], [1.406, 6.006, 2.807], [9.109, 6.816, 4.068], [1.948, 1.026, 5.232], [1.497, 7.473, 7.54], [4.898, 7.726, 2.791], [7.816, 4.106, 0.785], [1.669, 8.671, 0.457], [7.361, 6.546, 2.103], [7.318, 9.887, 1.443], [2.527, 3.409, 5.533], [9.833, 2.643, 5.387], [6.083, 9.593, 9.137], [2.321, 5.47, 0.104], [7.84, 1.607, 9.442], [4.889, 5.376, 4.988], [2.029, 0.978, 1.748], [5.589, 1.922, 1.145], [4.234, 9.774, 1.001], [2.754, 3.13, 8.484], [7.053, 5.338, 6.856], [3.26, 5.503, 7.339], [0.648, 3.678, 0.683], [4.964, 3.467, 6.906], [2.36, 8.697, 2.996], [6.666, 2.657, 5.14], [0.632, 8.485, 5.128], [10.023, 9.379, 2.264], [6.809, 7.449, 4.658], [3.794, 8.049, 5.039], [4.229, 7.21, 0.049], [4.371, 0.203, 3.586], [8.349, 0.938, 6.837], [4.708, 4.701, 9.292], [8.509, 7.767, 7.392], [3.414, 9.163, 8.331], [9.305, 1.843, 1.696], [9.844, 2.568, 8.73]], "Si": [[1.296, 2.495, 4.972], [3.929, 4.132, 7.948], [1.478, 9.469, 1.869], [8.998, 1.163, 8.296], [7.608, 6.352, 3.726], [1.73, 5.949, 7.016], [3.924, 8.721, 3.522], [3.918, 5.626, 0.294]], "Y": [[3.035, 4.774, 3.876], [10.019, 7.882, 8.959], [8.633, 8.736, 5.471], [6.0, 3.781, 2.314], [4.355, 1.888, 5.315], [6.045, 8.106, 1.03], [2.361, 9.271, 6.35]]}}, "run_times": ["a learned potential's quench at 7 K/ps in LAMMPS, 4 melts to a run, 4 runs (399 atoms): 3,765 to 4,836 s each on 4 vCPUs (AMD EPYC).", "a learned potential's quench of 6 small cells in LAMMPS (79 atoms): 269 s on 4 vCPUs (AMD EPYC).", "r²SCAN relaxation, 6 runs (79 to 84 atoms): 19 to 48 s each on 16 vCPUs (AMD EPYC, Intel Xeon).", "r²SCAN single point, 6 runs (79 to 84 atoms): 5 to 12 s each on 16 vCPUs (AMD EPYC).", "HSE06 single point, 6 runs (79 to 84 atoms): 11 to 21 s each on 16 vCPUs (AMD EPYC, Intel Xeon)."]}